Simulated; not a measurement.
{"material": "Fm-3m NaH(100) on P6₃mc AlN(10-10)", "family": "junctions of semiconductors and insulators", "design": {"substrate": "AlN", "film": "NaH", "fit": 1}, "method": "One abrupt interface between two stoichiometric slabs in vacuum, at 0 K, with the film strained to the substrate. Indices are on the axes of each space group's standard setting. Each crystal was relaxed beforehand in r²SCAN+rVV10 in VASP. The learned potential PET-MAD ranked its faces and endings, and with D3 chose the arrangement, and but for magnetic metals and some other magnets set the film's thinning and inner displacements and each slab's far face, which DFT holds as they are. r²SCAN+rVV10 in our DFT code (PAW, 480 eV, dipole correction) relaxed up to 6 Å on each side of the interface, and the same atoms of each slab alone, for up to three pairs of endings. The values are those of the pair with the highest work of separation less the cost of its two cuts, which is the potential's less what the bare slabs gain in DFT. Band edges are those of the unstrained bulk crystals in HSE06, plus any spin–orbit shift from r²SCAN in VASP, lined up by the atoms' potentials in each slab's middle, and followed to the interface along any field there.", "check_against_measurements": {"summary": "The valence offsets were compared with published measurements on 103 pairs, whatever face was measured, and the conduction offsets on 40, many of them derived from measured gaps. They were 0.91 and 0.93 eV off (root mean square). Half of the valence offsets were within 0.38 eV, but 19 missed by over 1 eV, and the worst by 3.9 eV. Sorted afterwards, those with a face that is said to be made neutral by a partly filled plane, or with a warning of a field, did no better than predicting no change, and those with a gap of over 6 eV were about 1.2 eV off. The work and the dipole are unchecked. About a fifth of the library was added after this comparison: most of its magnets, ordered alloys and semimetals, every crystal of over 24 atoms, and those with Pr, Nd or a noble gas.", "properties": {"valence offset": {"bar": "missed, with a mean error in a change of 0.92 eV, against a bar of 0.35 and 1.76 for predicting no change", "least_change_taken_as_resolved": "0.95 eV"}, "conduction offset": {"bar": "missed, with a mean error in a change of 0.70 eV, against a bar of 0.35 and 1.42 for predicting no change", "least_change_taken_as_resolved": "0.95 eV"}}}, "known_limit": "Our DFT code often warns that a k-mesh, which is shifted off Γ, lacks the crystal's symmetry. For 107 bulk crystals with that warning, the HSE06 gaps were within 0.1 eV of VASP's. Its effect on the slabs is untested.", "warnings": ["Nothing tests how far the two crystals would react in time, or whether this interface could be grown. Other faces, endings or oxygen contents can give very different values."], "caution": "Some of these results are doubtful; see the notes after them.", "substrate": {"formula": "AlN", "space_group": "P6_3mc", "lattice_lengths_A": [3.102, 3.102, 4.972], "face": "(10-10)", "cells_in_the_ending": 1, "outer_planes_before_relaxing": "AlN, AlN at 0.9 Å, AlN at 2.7 Å", "on_the_relaxed_bare_face": "each element's outermost atom lies at a depth of 0.0 Å for N and 0.2 Å for Al", "hse06_gap_eV": 5.64, "r2scan_rvv10_gap_without_spin_orbit_coupling_eV": 4.88, "spin_orbit_coupling_included": false, "bare_ionisation_energy_eV": 6.85, "bare_electron_affinity_eV": 1.21}, "film": {"formula": "NaH", "space_group": "Fm-3m", "lattice_lengths_A": [4.759, 4.759, 4.759], "face": "(100)", "cells_in_the_ending": 1, "outer_planes_before_relaxing": "NaH, NaH at 2.4 Å", "on_the_relaxed_bare_face": "each element's outermost atom lies at a depth of 0.0 Å for H and 0.0 Å for Na", "note": "The lattice lengths are the unstrained crystal's, and the bare levels the strained film's.", "hse06_gap_eV": 4.9, "r2scan_rvv10_gap_without_spin_orbit_coupling_eV": 4.4, "spin_orbit_coupling_included": false, "bare_ionisation_energy_eV": 4.99, "bare_electron_affinity_eV": 0.09}, "fit": "4 cells of NaH(100) on 3 of AlN(10-10), with [001] along [0001], in 46.3 Å² and 148 atoms; the film is strained by +4.5% and −2.2% in the plane and −0.1% along its normal", "values": {"valence_offset_eV": -1.1, "conduction_offset_eV": -1.85, "work_of_separation_J_per_m2": 1.22, "shortest_distance_across_A": 1.72, "interface_dipole_eV": -2.97, "alignment": "staggered (type II), with the lower conduction edge in NaH and the higher valence edge in AlN"}, "standard_errors": {}, "definitions": {"valence_offset_eV": "The film's valence edge less the substrate's.", "conduction_offset_eV": "The film's conduction edge less the substrate's.", "work_of_separation_J_per_m2": "The energy to part the interface into two relaxed slabs, with the film still strained.", "shortest_distance_across_A": "The shortest distance between an atom of the substrate and one of the film.", "interface_dipole_eV": "How far joining raises the film's levels against the substrate's, from where a common vacuum level puts them."}, "search": ["the learned potential PET-MAD, with D3's dispersion, relaxed 32 placings, and has a work of separation of 1.34 J/m² for this one", "AlN ends, before relaxing and in one cell of its face, in AlN, AlN at 0.9 Å, AlN at 2.7 Å", "NaH ends, before relaxing and in one cell of its face, in NaH, NaH at 2.4 Å"], "other_endings": [], "bonding": "shortest distance across 1.72 Å (H–Al, the film's atom first); contacts within 1.17 times their covalent radii and 0.7 Å of both atoms' shortest: H–Al 6.5 per nm² at 1.72–1.76 Å, Na–N 13.0 per nm² at 2.38–2.61 Å, Na–Al 6.5 per nm² at 2.55–2.87 Å", "structure": {"cell_A": [[0.0, 4.972, 0.0], [-9.305, 0.0, 0.0], [0.0, 0.0, 50.4]], "symbols": "Al N Al N Al N Al N Al N Al N Al N Al N Al N Al N Al N Al N Al N Al N Al N Al N Al N Al N Al N Al N Al N Al N Al N Al N Al N Al N Al N Al N Al N Al N Al N Al N Al N Al N Al N Al N Al N Al N Al N Al N Al N Al N Na H Na H Na H Na H Na H Na H Na H Na H Na H Na H Na H Na H Na H Na H Na H Na H Na H Na H Na H Na H Na H Na H Na H Na H Na H Na H Na H Na H Na H Na H Na H Na H", "substrate_atoms": 84, "positions_from_the_learned_potential_A": [[-3.1, 4.84, 7.29], [-3.1, 3.09, 7.09], [-4.65, 2.5, 7.86], [-4.65, 0.6, 7.92], [-4.65, 4.95, 9.77], [-4.65, 3.06, 9.73], [-6.2, 2.49, 10.61], [-6.2, 0.59, 10.62], [-3.1, 4.96, 12.41], [-3.1, 3.07, 12.41], [-4.65, 2.48, 13.31], [-4.65, 0.58, 13.31], [-4.65, 4.96, 15.1], [-4.65, 3.07, 15.1], [-6.2, 2.48, 15.99], [-6.2, 0.58, 15.99], [-3.1, 4.96, 17.78], [-3.1, 3.07, 17.78], [-4.65, 2.48, 18.68], [-4.65, 0.58, 18.68], [-4.64, 4.97, 20.46], [-4.65, 3.07, 20.47], [-6.2, 2.48, 21.34], [-6.21, 0.59, 21.32], [-3.09, 4.96, 23.18], [-3.09, 3.05, 23.16], [-4.65, 2.4, 23.95], [-4.66, 0.57, 23.98], [-0.0, 4.84, 7.29], [-0.0, 3.09, 7.09], [-1.55, 2.5, 7.86], [-1.55, 0.6, 7.92], [-1.55, 4.95, 9.77], [-1.55, 3.06, 9.73], [-3.1, 2.49, 10.61], [-3.1, 0.59, 10.62], [-0.0, 4.96, 12.41], [-0.0, 3.07, 12.41], [-1.55, 2.48, 13.31], [-1.55, 0.58, 13.31], [-1.55, 4.96, 15.1], [-1.55, 3.07, 15.1], [-3.1, 2.48, 15.99], [-3.1, 0.58, 15.99], [-0.0, 4.96, 17.78], [-0.0, 3.07, 17.78], [-1.55, 2.48, 18.68], [-1.55, 0.58, 18.68], [-1.55, 4.96, 20.47], [-1.55, 3.06, 20.47], [-3.09, 2.46, 21.36], [-3.09, 0.57, 21.35], [-0.0, 0.02, 23.17], [-0.0, 3.07, 23.2], [-1.55, 2.41, 24.04], [-1.55, 0.56, 24.08], [-6.21, 4.84, 7.29], [-6.2, 3.09, 7.09], [-7.75, 2.5, 7.86], [-7.76, 0.6, 7.92], [-7.76, 4.95, 9.77], [-7.76, 3.06, 9.73], [-0.0, 2.49, 10.61], [-0.0, 0.59, 10.62], [-6.2, 4.96, 12.41], [-6.2, 3.07, 12.41], [-7.75, 2.48, 13.31], [-7.75, 0.58, 13.31], [-7.75, 4.96, 15.1], [-7.75, 3.07, 15.1], [-9.3, 2.48, 15.99], [-9.3, 0.58, 15.99], [-6.2, 4.96, 17.78], [-6.2, 3.07, 17.78], [-7.75, 2.48, 18.68], [-7.75, 0.58, 18.68], [-7.76, 4.97, 20.46], [-7.76, 3.07, 20.47], [-0.0, 2.48, 21.37], [-9.3, 0.58, 21.36], [-6.21, 0.02, 23.1], [-6.21, 3.08, 23.16], [-7.75, 2.4, 23.99], [-7.74, 0.56, 24.06], [-2.27, 3.92, 43.29], [-2.27, 1.43, 43.31], [-2.26, 1.44, 40.93], [-2.27, 3.92, 40.92], [-2.27, 3.92, 38.56], [-9.25, 3.92, 38.56], [-2.27, 1.44, 36.18], [-2.27, 3.92, 36.18], [-2.27, 3.92, 33.8], [-4.6, 3.92, 33.8], [-2.27, 1.44, 31.42], [-2.27, 3.92, 31.42], [-2.36, 3.83, 28.97], [-2.27, 1.33, 28.88], [-3.22, 0.73, 26.0], [-4.68, 2.83, 25.61], [-6.92, 3.92, 43.29], [-6.93, 1.43, 43.31], [-6.91, 1.44, 40.93], [-6.92, 3.92, 40.92], [-6.92, 3.92, 38.56], [-4.6, 3.92, 38.56], [-6.92, 1.44, 36.18], [-6.92, 3.92, 36.18], [-6.92, 3.92, 33.8], [-9.25, 3.92, 33.8], [-6.92, 1.44, 31.42], [-6.92, 3.92, 31.42], [-6.79, 4.13, 29.12], [-7.05, 1.66, 29.05], [-6.32, 2.03, 26.92], [-7.72, 2.97, 25.65], [-4.6, 1.44, 43.29], [-4.6, 3.92, 43.31], [-4.59, 3.93, 40.93], [-4.59, 1.44, 40.92], [-4.6, 1.44, 38.56], [-2.27, 1.44, 38.56], [-4.6, 3.92, 36.18], [-4.6, 1.44, 36.18], [-4.6, 1.44, 33.8], [-6.92, 1.44, 33.8], [-4.6, 3.92, 31.42], [-4.6, 1.44, 31.42], [-4.53, 1.36, 29.17], [-4.57, 3.62, 29.28], [-6.06, 4.55, 25.6], [-5.19, 0.34, 27.34], [-9.25, 1.44, 43.29], [-9.25, 3.92, 43.31], [-9.24, 3.93, 40.93], [-9.24, 1.44, 40.92], [-9.25, 1.44, 38.56], [-6.92, 1.44, 38.56], [-9.25, 3.92, 36.18], [-9.25, 1.44, 36.18], [-9.25, 1.44, 33.8], [-2.27, 1.44, 33.8], [-9.25, 3.92, 31.42], [-9.25, 1.44, 31.42], [-9.3, 1.52, 28.98], [-9.22, 4.08, 28.61], [-0.08, 4.55, 25.85], [-1.59, 2.86, 25.71]], "relaxed_positions_A": [[-3.1, 4.84, 7.29], [-3.1, 3.09, 7.09], [-4.65, 2.5, 7.86], [-4.65, 0.6, 7.92], [-4.65, 4.95, 9.77], [-4.65, 3.06, 9.73], [-6.2, 2.49, 10.61], [-6.2, 0.59, 10.62], [-3.1, 4.96, 12.41], [-3.1, 3.07, 12.41], [-4.65, 2.48, 13.31], [-4.65, 0.58, 13.31], [-4.65, 4.96, 15.1], [-4.65, 3.07, 15.1], [-6.2, 2.48, 15.99], [-6.2, 0.58, 15.99], [-3.1, 4.96, 17.78], [-3.1, 3.07, 17.78], [-4.65, 2.48, 18.68], [-4.65, 0.58, 18.68], [-4.64, 4.96, 20.47], [-4.65, 3.07, 20.48], [-6.21, 2.48, 21.35], [-6.21, 0.59, 21.32], [-3.09, 4.95, 23.17], [-3.1, 3.05, 23.17], [-4.65, 2.39, 23.95], [-4.66, 0.56, 23.99], [-0.0, 4.84, 7.29], [-0.0, 3.09, 7.09], [-1.55, 2.5, 7.86], [-1.55, 0.6, 7.92], [-1.55, 4.95, 9.77], [-1.55, 3.06, 9.73], [-3.1, 2.49, 10.61], [-3.1, 0.59, 10.62], [0.0, 4.96, 12.41], [0.0, 3.07, 12.41], [-1.55, 2.48, 13.31], [-1.55, 0.58, 13.31], [-1.55, 4.96, 15.1], [-1.55, 3.07, 15.1], [-3.1, 2.48, 15.99], [-3.1, 0.58, 15.99], [0.0, 4.96, 17.78], [0.0, 3.07, 17.78], [-1.55, 2.48, 18.68], [-1.55, 0.58, 18.68], [-1.55, 4.96, 20.47], [-1.55, 3.06, 20.47], [-3.1, 2.46, 21.37], [-3.1, 0.57, 21.35], [-0.01, 0.02, 23.17], [-0.01, 3.07, 23.2], [-1.56, 2.41, 24.04], [-1.56, 0.56, 24.08], [-6.21, 4.84, 7.29], [-6.2, 3.09, 7.09], [-7.75, 2.5, 7.86], [-7.76, 0.6, 7.92], [-7.76, 4.95, 9.77], [-7.76, 3.06, 9.73], [-0.0, 2.49, 10.61], [-0.0, 0.59, 10.62], [-6.2, 4.96, 12.41], [-6.2, 3.07, 12.41], [-7.75, 2.48, 13.31], [-7.75, 0.58, 13.31], [-7.75, 4.96, 15.1], [-7.75, 3.07, 15.1], [-9.3, 2.48, 15.99], [-9.3, 0.58, 15.99], [-6.2, 4.96, 17.78], [-6.2, 3.07, 17.78], [-7.75, 2.48, 18.68], [-7.75, 0.58, 18.68], [-7.77, 4.97, 20.46], [-7.76, 3.07, 20.48], [-0.01, 2.48, 21.38], [-9.31, 0.58, 21.36], [-6.21, 0.02, 23.1], [-6.22, 3.08, 23.17], [-7.77, 2.39, 23.99], [-7.75, 0.56, 24.07], [-2.22, 3.94, 43.42], [-2.22, 1.46, 43.44], [-2.21, 1.46, 41.06], [-2.21, 3.95, 41.05], [-2.22, 3.94, 38.69], [-9.2, 3.94, 38.69], [-2.22, 1.46, 36.31], [-2.22, 3.94, 36.31], [-2.22, 3.94, 33.93], [-4.54, 3.94, 33.93], [-2.22, 1.46, 31.56], [-2.22, 3.94, 31.56], [-2.29, 3.87, 29.08], [-2.21, 1.35, 29.05], [-3.25, 0.61, 25.96], [-4.67, 2.81, 25.63], [-6.87, 3.94, 43.42], [-6.87, 1.46, 43.44], [-6.86, 1.46, 41.06], [-6.87, 3.95, 41.05], [-6.87, 3.94, 38.69], [-4.54, 3.94, 38.69], [-6.87, 1.46, 36.31], [-6.87, 3.94, 36.31], [-6.87, 3.94, 33.93], [-9.2, 3.94, 33.93], [-6.87, 1.46, 31.56], [-6.87, 3.94, 31.56], [-6.75, 4.13, 29.18], [-6.99, 1.67, 29.13], [-6.33, 1.99, 26.92], [-7.74, 2.96, 25.66], [-4.54, 1.46, 43.42], [-4.55, 3.94, 43.44], [-4.54, 3.95, 41.06], [-4.54, 1.46, 41.05], [-4.54, 1.46, 38.69], [-2.22, 1.46, 38.69], [-4.54, 3.94, 36.31], [-4.54, 1.46, 36.31], [-4.54, 1.46, 33.93], [-6.87, 1.46, 33.93], [-4.54, 3.94, 31.56], [-4.54, 1.46, 31.56], [-4.49, 1.36, 29.24], [-4.5, 3.68, 29.4], [-6.07, 4.5, 25.6], [-5.22, 0.28, 27.38], [-9.2, 1.46, 43.42], [-9.2, 3.94, 43.44], [-9.19, 3.95, 41.06], [-9.19, 1.46, 41.05], [-9.2, 1.46, 38.69], [-6.87, 1.46, 38.69], [-9.2, 3.94, 36.31], [-9.2, 1.46, 36.31], [-9.2, 1.46, 33.93], [-2.22, 1.46, 33.93], [-9.2, 3.94, 31.56], [-9.2, 1.46, 31.56], [-9.25, 1.55, 29.1], [-9.18, 4.08, 28.81], [-0.09, 4.55, 25.84], [-1.61, 2.88, 25.71]], "largest_force_eV_per_A": 0.054}, "notes_on_the_results": {"warnings": ["The joined cell has rearranged, moving an atom of H in NaH by 2.9 Å, and another search could end elsewhere.", "The crystals have begun to react or mix, and the values include that. These atoms have lost at least half of their shortest bonds to their own crystal, and are bonded to the other: 1 H of NaH (from Na to Al)."]}, "run_times": ["structure search with the learned potential PET-MAD and D3 (148 atoms): 334 s on 16 vCPUs (AMD EPYC).", "r²SCAN+rVV10 potentials and edges of a bulk crystal in our DFT code, 2 runs (2 to 4 atoms): 4 to 5 s each on 16 vCPUs (AMD EPYC).", "HSE06 band edges of a bulk crystal in our DFT code, 2 runs (2 to 4 atoms): 4 to 8 s each on 16 vCPUs (AMD EPYC, Intel Xeon).", "r²SCAN+rVV10 relaxation of a slab in our DFT code, 3 runs (64 to 148 atoms): 33 to 141 s each on 16 vCPUs (AMD EPYC).", "r²SCAN+rVV10 single point of a slab in our DFT code, 3 runs (64 to 148 atoms): 50 to 71 s each on 16 vCPUs (AMD EPYC, Intel Xeon)."]}